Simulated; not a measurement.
{"formula": "Bi2CmTiNbO9", "space_group": "P2_1", "property": "magnetic ordering temperature, exchange couplings and magnons", "method": {"name": "r²SCAN fit to collinear orders' energies, with a classical Monte Carlo", "program": "The DFT code and UppASD 6.0.2", "known_error": "Our tests had too few crystals with such spins to give its error."}, "notes": ["These values belong to the calculated collinear order, which may well not be the real one, and another order would have others.", "The couplings are from the energies of collinear orders, with the relaxed crystal held. 16 runs were made, in cells of up to 56 atoms. The k-meshes have 15 to 30 points.", "The Curie–Weiss temperature is much rougher than an ordering temperature, and can have the wrong sign where couplings compete.", "With the same couplings, quantum spins S would have mean-field and Curie–Weiss temperatures (S + 1)/S times as large as these classical ones.", "The remaining notes are on the crystal's structure and ground state.", "Nearly all the compounds of Cm from which the hull is built are copies of like elements' compounds, so a missing competing phase is likelier than usual.", "With spin–orbit coupling a gap in r²SCAN is usually too narrow, so it needn't be nearer the real one than the gap without.", "r²SCAN can choose the wrong magnetic order, or give one to a crystal that really has none."], "caution": "Some of these results are doubtful; see the notes after them.", "values": {"neel_temperature_K": null}, "structure": {"cell": {"a": 5.411, "b": 5.449, "c": 12.856, "beta": 101.75}, "sites": [["Bi", "2a", 0.0226, 0.0094, 0.1016], ["Bi", "2a", 0.4265, 1, 0.8975], ["Cm", "2a", 0.2446, 0.0432, 0.4999], ["Ti", "2a", 0.3336, 0.5731, 0.6709], ["Nb", "2a", 0.1751, 0.5767, 0.3294], ["O", "2a", 0.0266, 0.8129, 0.6237], ["O", "2a", 0.0231, 0.582, 0.1865], ["O", "2a", 0.0949, 0.3139, 0.6243], ["O", "2a", 0.2367, 0.78, 0.9988], ["O", "2a", 0.2623, 0.2805, 0.999], ["O", "2a", 0.3285, 0.5904, 0.8095], ["O", "2a", 0.3276, 0.6103, 0.4991], ["O", "2a", 0.367, 0.892, 0.3284], ["O", "2a", 0.4691, 0.3887, 0.3286]], "relaxed_in": "r²SCAN", "starting_structure": "a guess, made by putting other elements into another crystal's structure, with its cell estimated from like compounds, by learned potentials and a fit to DFT's volumes"}, "ground_state": {"method": "r²SCAN", "program": "dft", "energy_above_hull_meV_per_atom": 0, "magnetic_order": "antiferromagnetic"}, "notes_on_the_results": {"notes": ["Because of the f moments of Cm, none of the figures below is given as a value.", "They are fitted to E = −Σ J e·e over pairs of unit vectors, so a positive J favours parallel spins. There are 6 couplings, out to 12.9 Å, which take in those of longer bonds. Of the couplings, 1 is too small to tell from none, and taken as none. The fit has no separate term for one bond within that reach, at 7.68 Å, so its coupling is either missing or taken in by others. The fit misses the energies by 0.00 meV per spin, where those energies span 9.5 meV per spin. The spins are Cm 7.0 μB, by the orders' net moments. Spin–orbit coupling is left out, and the functional describes the f moments of Cm badly, so what follows may be far from the truth.", "The chief couplings in meV, each with the first atom's number of such neighbours and how their spins lie: Cm–Cm −2.57 (2 at 3.80 Å, opposed), −2.15 (2 at 3.88 Å, opposed), −0.07 (2 at 5.41 Å, parallel), +0.09 (2 at 5.45 Å, parallel), +0.01 (2 at 7.68 Å, parallel).", "All of one atom's couplings add up to: Cm +9.51 meV. In such a sum each counts as positive where it favours this order. In the model, parallel spins lie 9.5 meV per spin above this order, with the structure held.", "In the model this order is stable against every small turn, so no spiral, canting or other order lies lower.", "In a classical Monte Carlo (UppASD) it orders at 15 K, against 37 K in mean field. In one direction its order has next to no stiffness, since its layers or chains are hardly coupled or since couplings cancel, and a lone layer or chain of such spins never quite orders. So the Monte Carlo's figure is only an estimate: the temperature at which the order spreads across the finite sample that was simulated, or across one of its layers. Whether and where the real crystal orders would depend on its anisotropy and on quantum fluctuations, which are left out. The Curie–Weiss temperature is −36 K for these classical spins.", "Magnons, by UppASD's linear spin-wave theory without anisotropy: their band is 2.8 meV wide, and long waves travel at 1.2 km/s in the fastest direction. The long waves' speed in the slowest direction couldn't be settled.", "The remaining notes are on the crystal's structure and ground state.", "Without spin–orbit coupling, a wide gap in r²SCAN of an oxide of Bi is typically within about 10% of the measured edge of absorption."]}, "run_times": {"this_property": ["r²SCAN single point, 16 runs (spin-polarised): from 55 s to 2.8 min (both of those: 56 atoms, 16 k-points) on 16 vCPUs (Intel Xeon), summing to 27 min.", "UppASD, classical Heisenberg Monte Carlo temperature scan with the model's ground state and spin waves (2 spins and 10 couplings per cell, supercells of some thousands of spins): 33 s on 16 vCPUs (AMD EPYC).", "Together these used 7.3 vCPU-hours."]}}